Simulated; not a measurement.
{"material": "Pm-3m Ca₃PN(110) on Imma Ca₃GeO(001)", "family": "junctions of semiconductors and insulators", "design": {"substrate": "Ca3GeO", "film": "Ca3PN", "fit": 1}, "method": "One abrupt interface between two stoichiometric slabs in vacuum, at 0 K, with the film strained to the substrate. Indices are on the axes of each space group's standard setting. Each crystal was relaxed beforehand in r²SCAN+rVV10 in VASP. The learned potential PET-MAD ranked its faces and endings, and with D3 chose the arrangement, and but for magnetic metals and some other magnets set the film's thinning and inner displacements and each slab's far face, which DFT holds as they are. r²SCAN+rVV10 in our DFT code (PAW, 480 eV, dipole correction) relaxed up to 6 Å on each side of the interface, and the same atoms of each slab alone, for up to three pairs of endings. The values are those of the pair with the highest work of separation less the cost of its two cuts, which is the potential's less what the bare slabs gain in DFT. Band edges are those of the unstrained bulk crystals in HSE06, plus any spin–orbit shift from r²SCAN in VASP, lined up by the atoms' potentials in each slab's middle, and followed to the interface along any field there.", "check_against_measurements": {"summary": "The valence offsets were compared with published measurements on 103 pairs, whatever face was measured, and the conduction offsets on 40, many of them derived from measured gaps. They were 0.91 and 0.93 eV off (root mean square). Half of the valence offsets were within 0.38 eV, but 19 missed by over 1 eV, and the worst by 3.9 eV. Sorted afterwards, those with a face that is said to be made neutral by a partly filled plane, or with a warning of a field, did no better than predicting no change, and those with a gap of over 6 eV were about 1.2 eV off. The work and the dipole are unchecked. About a fifth of the library was added after this comparison: most of its magnets, ordered alloys and semimetals, every crystal of over 24 atoms, and those with Pr, Nd or a noble gas.", "properties": {"valence offset": {"bar": "missed, with a mean error in a change of 0.92 eV, against a bar of 0.35 and 1.76 for predicting no change", "least_change_taken_as_resolved": "0.95 eV"}, "conduction offset": {"bar": "missed, with a mean error in a change of 0.70 eV, against a bar of 0.35 and 1.42 for predicting no change", "least_change_taken_as_resolved": "0.95 eV"}}}, "known_limit": "Our DFT code often warns that a k-mesh, which is shifted off Γ, lacks the crystal's symmetry. For 107 bulk crystals with that warning, the HSE06 gaps were within 0.1 eV of VASP's. Its effect on the slabs is untested.", "warnings": ["Nothing tests how far the two crystals would react in time, or whether this interface could be grown. Other faces, endings or oxygen contents can give very different values."], "caution": "Some of these results are doubtful; see the notes after them.", "substrate": {"formula": "Ca3GeO", "space_group": "Imma", "lattice_lengths_A": [6.639, 9.387, 6.67], "face": "(001)", "cells_in_the_ending": 1, "outer_planes_before_relaxing": "Ca₂, CaGe₂O₂ at 1.6 Å, Ca at 2.0 Å (the cut goes through a plane of Ca₄, and leaves it partly filled, with Ca₂)", "on_the_relaxed_bare_face": "each element's outermost atom lies at a depth of 0.0 Å for Ca, 1.2 Å for O and 1.4 Å for Ge", "hse06_gap_eV": 0.61, "r2scan_rvv10_gap_without_spin_orbit_coupling_eV": 0.4, "spin_orbit_coupling_included": true, "bare_ionisation_energy_eV": 1.95, "bare_electron_affinity_eV": 1.34}, "film": {"formula": "Ca3PN", "space_group": "Pm-3m", "lattice_lengths_A": [4.697, 4.697, 4.697], "face": "(110)", "cells_in_the_ending": 1, "outer_planes_before_relaxing": "Ca, CaPN at 1.7 Å (the cut goes through a plane of Ca₂, and leaves it partly filled, with Ca)", "on_the_relaxed_bare_face": "each element's outermost atom lies at a depth of 0.0 Å for Ca, 1.0 Å for N and 1.3 Å for P", "note": "The lattice lengths are the unstrained crystal's, and the bare levels the strained film's.", "hse06_gap_eV": 1.62, "r2scan_rvv10_gap_without_spin_orbit_coupling_eV": 1.11, "spin_orbit_coupling_included": false, "bare_ionisation_energy_eV": 2.17, "bare_electron_affinity_eV": 0.55}, "fit": "2 cells of Ca₃PN(110) on 1 of Ca₃GeO(001), with [1-10] along [100], in 62.3 Å² and 140 atoms; the film is strained by −0.1% and −0.1% in the plane and +0.1% along its normal", "values": {"valence_offset_eV": -0.97, "conduction_offset_eV": 0.04, "work_of_separation_J_per_m2": 1.98, "shortest_distance_across_A": 2.33, "interface_dipole_eV": -0.75, "alignment": "between types I and II, as the two conduction edges are nearly level"}, "standard_errors": {}, "definitions": {"valence_offset_eV": "The film's valence edge less the substrate's.", "conduction_offset_eV": "The film's conduction edge less the substrate's.", "work_of_separation_J_per_m2": "The energy to part the interface into two relaxed slabs, with the film still strained.", "shortest_distance_across_A": "The shortest distance between an atom of the substrate and one of the film.", "interface_dipole_eV": "How far joining raises the film's levels against the substrate's, from where a common vacuum level puts them."}, "search": ["the learned potential PET-MAD, with D3's dispersion, relaxed 32 placings, and has a work of separation of 2.02 J/m² for this one", "Ca₃GeO ends, before relaxing and in one cell of its face, in Ca₂, CaGe₂O₂ at 1.6 Å, Ca at 2.0 Å (the cut goes through a plane of Ca₄, and leaves it partly filled, with Ca₂)", "Ca₃PN ends, before relaxing and in one cell of its face, in Ca, CaPN at 1.7 Å (the cut goes through a plane of Ca₂, and leaves it partly filled, with Ca)"], "other_endings": [], "bonding": "shortest distance across 2.33 Å (N–Ca, the film's atom first); contacts within 1.17 times their covalent radii and 0.7 Å of both atoms' shortest: N–Ca 3.2 per nm² at 2.33 Å, Ca–O 3.2 per nm² at 2.39 Å, Ca–Ge 1.6 per nm² at 3.03 Å, P–Ca 1.6 per nm² at 3.04 Å", "structure": {"cell_A": [[6.639, 0.0, 0.0], [0.0, 9.387, 0.0], [0.0, 0.0, 60.48]], "symbols": "Ca Ca Ca Ge O O Ge Ca Ca Ca Ca Ca Ca Ge O O Ge Ca Ca Ca Ca Ca Ca Ge O O Ge Ca Ca Ca Ca Ca Ca Ge O O Ge Ca Ca Ca Ca Ca Ca Ge O O Ge Ca Ca Ca Ca Ca Ca Ge O O Ge Ca Ca Ca Ca Ca Ca Ge O O Ge Ca Ca Ca Ca Ca P N Ca Ca Ca P N Ca Ca Ca P N Ca Ca Ca P N Ca Ca Ca P N Ca Ca Ca P N Ca Ca Ca P N Ca Ca Ca P N Ca Ca Ca P N Ca Ca Ca P N Ca Ca Ca P N Ca Ca Ca P N Ca Ca Ca P N Ca Ca Ca P N Ca", "substrate_atoms": 70, "positions_from_the_learned_potential_A": [[4.46, 4.69, 7.49], [4.46, 0.01, 7.49], [0.17, 7.04, 8.52], [3.39, 2.35, 8.84], [6.44, 4.72, 8.69], [6.44, 9.36, 8.69], [3.42, 7.04, 8.9], [0.06, 2.35, 8.77], [1.78, 9.32, 10.19], [1.78, 4.76, 10.19], [5.14, 4.85, 10.58], [5.14, 9.23, 10.58], [3.33, 2.35, 11.83], [0.08, 7.04, 12.04], [3.33, 0.01, 12.07], [3.33, 4.68, 12.07], [0.03, 2.35, 12.04], [3.24, 7.04, 12.25], [4.98, 4.49, 13.71], [4.98, 0.21, 13.71], [1.66, 0.21, 13.71], [1.66, 4.49, 13.71], [0.0, 7.04, 15.09], [3.32, 2.35, 15.37], [0.0, 4.69, 15.38], [0.0, 0.0, 15.38], [3.32, 7.04, 15.39], [0.0, 2.35, 15.66], [1.66, 9.18, 17.04], [1.66, 4.9, 17.04], [4.98, 4.9, 17.04], [4.98, 9.18, 17.04], [3.32, 2.35, 18.43], [0.0, 7.04, 18.7], [3.32, 0.0, 18.71], [3.32, 4.69, 18.71], [0.0, 2.35, 18.72], [3.32, 7.04, 19.0], [4.98, 4.49, 20.38], [4.98, 0.21, 20.38], [1.66, 0.21, 20.38], [1.66, 4.49, 20.38], [0.0, 7.04, 21.76], [3.32, 2.35, 22.04], [0.0, 4.69, 22.05], [0.0, 0.0, 22.05], [3.32, 7.04, 22.06], [0.0, 2.35, 22.33], [1.66, 9.18, 23.71], [1.66, 4.9, 23.71], [4.98, 4.9, 23.71], [4.98, 9.18, 23.71], [3.31, 2.35, 25.1], [6.63, 7.04, 25.35], [3.33, 9.38, 25.36], [3.33, 4.69, 25.36], [0.03, 2.35, 25.36], [3.32, 7.04, 25.64], [5.03, 4.49, 26.99], [5.03, 0.2, 26.99], [1.71, 0.2, 27.08], [1.72, 4.49, 27.09], [0.06, 7.04, 28.39], [3.36, 2.35, 28.63], [6.64, 4.69, 28.7], [6.63, 9.38, 28.71], [3.26, 7.04, 28.65], [6.62, 2.35, 29.01], [4.85, 4.98, 30.25], [4.85, 9.09, 30.25], [1.26, 4.7, 52.99], [3.61, 2.35, 51.95], [0.16, 2.35, 51.64], [3.22, 4.69, 51.92], [5.26, 4.69, 50.46], [1.99, 4.69, 49.96], [6.64, 2.35, 48.56], [3.42, 2.35, 48.49], [0.07, 4.69, 48.57], [1.71, 4.69, 46.91], [5.03, 4.69, 46.91], [3.37, 2.35, 45.25], [0.05, 2.35, 45.25], [3.37, 4.69, 45.25], [5.03, 4.69, 43.59], [1.71, 4.69, 43.59], [0.05, 2.35, 41.93], [3.37, 2.35, 41.93], [0.05, 4.69, 41.93], [1.71, 4.69, 40.26], [5.03, 4.69, 40.26], [3.37, 2.35, 38.6], [0.05, 2.35, 38.6], [3.37, 4.69, 38.6], [5.03, 4.69, 36.94], [1.71, 4.69, 36.94], [6.56, 2.35, 35.48], [3.42, 2.36, 35.36], [0.07, 4.67, 35.26], [1.83, 4.4, 33.75], [5.15, 4.57, 33.53], [3.43, 2.35, 31.66], [0.1, 2.35, 32.01], [3.35, 4.7, 32.0], [1.6, 4.89, 30.46], [1.26, 0.0, 52.99], [3.61, 7.04, 51.95], [0.16, 7.04, 51.64], [3.22, 9.39, 51.92], [5.26, 9.39, 50.46], [1.99, 9.38, 49.96], [6.64, 7.04, 48.56], [3.42, 7.04, 48.49], [0.07, 9.39, 48.57], [1.71, 9.39, 46.91], [5.03, 9.39, 46.91], [3.37, 7.04, 45.25], [0.05, 7.04, 45.25], [3.37, 9.39, 45.25], [5.03, 9.39, 43.59], [1.71, 9.39, 43.59], [0.05, 7.04, 41.93], [3.37, 7.04, 41.93], [0.05, 9.39, 41.93], [1.71, 9.39, 40.26], [5.03, 9.39, 40.26], [3.37, 7.04, 38.6], [0.05, 7.04, 38.6], [3.37, 9.39, 38.6], [5.03, 9.39, 36.94], [1.71, 9.39, 36.94], [0.09, 7.04, 35.17], [3.36, 7.05, 35.35], [0.07, 0.03, 35.26], [1.84, 0.31, 33.75], [5.15, 0.1, 33.53], [3.27, 7.04, 32.36], [6.58, 7.04, 31.92], [3.35, 9.38, 32.01], [1.6, 9.18, 30.46]], "relaxed_positions_A": [[4.46, 4.69, 7.49], [4.46, 0.01, 7.49], [0.17, 7.04, 8.52], [3.39, 2.35, 8.84], [6.44, 4.72, 8.69], [6.44, 9.36, 8.69], [3.42, 7.04, 8.9], [0.06, 2.35, 8.77], [1.78, 9.32, 10.19], [1.78, 4.76, 10.19], [5.14, 4.85, 10.58], [5.14, 9.23, 10.58], [3.33, 2.35, 11.83], [0.08, 7.04, 12.04], [3.33, 0.01, 12.07], [3.33, 4.68, 12.07], [0.03, 2.35, 12.04], [3.24, 7.04, 12.25], [4.98, 4.49, 13.71], [4.98, 0.21, 13.71], [1.66, 0.21, 13.71], [1.66, 4.49, 13.71], [0.0, 7.04, 15.09], [3.32, 2.35, 15.37], [0.0, 4.69, 15.38], [0.0, 0.0, 15.38], [3.32, 7.04, 15.39], [0.0, 2.35, 15.66], [1.66, 9.18, 17.04], [1.66, 4.9, 17.04], [4.98, 4.9, 17.04], [4.98, 9.18, 17.04], [3.32, 2.35, 18.43], [0.0, 7.04, 18.7], [3.32, 0.0, 18.71], [3.32, 4.69, 18.71], [0.0, 2.35, 18.72], [3.32, 7.04, 19.0], [4.98, 4.49, 20.38], [4.98, 0.21, 20.38], [1.66, 0.21, 20.38], [1.66, 4.49, 20.38], [0.0, 7.04, 21.76], [3.32, 2.35, 22.04], [0.0, 4.69, 22.05], [0.0, 0.0, 22.05], [3.32, 7.04, 22.06], [0.0, 2.35, 22.33], [1.66, 9.18, 23.71], [1.66, 4.9, 23.71], [4.98, 4.9, 23.71], [4.98, 9.18, 23.71], [3.31, 2.35, 25.1], [6.64, 7.04, 25.36], [3.33, 9.38, 25.37], [3.33, 4.69, 25.37], [0.02, 2.35, 25.38], [3.32, 7.04, 25.63], [5.03, 4.5, 26.99], [5.03, 0.2, 26.99], [1.71, 0.2, 27.08], [1.71, 4.49, 27.08], [0.06, 7.04, 28.39], [3.35, 2.35, 28.64], [6.64, 4.69, 28.7], [6.64, 9.39, 28.7], [3.26, 7.04, 28.65], [6.62, 2.35, 28.99], [4.85, 4.98, 30.26], [4.85, 9.1, 30.26], [1.25, 4.7, 53.03], [3.6, 2.35, 52.0], [0.16, 2.35, 51.68], [3.21, 4.69, 51.97], [5.26, 4.69, 50.5], [1.99, 4.69, 50.0], [6.63, 2.35, 48.6], [3.41, 2.35, 48.54], [0.06, 4.69, 48.61], [1.7, 4.69, 46.96], [5.02, 4.69, 46.96], [3.36, 2.35, 45.29], [0.04, 2.35, 45.29], [3.36, 4.69, 45.29], [5.02, 4.69, 43.63], [1.7, 4.69, 43.63], [0.04, 2.35, 41.97], [3.36, 2.35, 41.97], [0.04, 4.69, 41.97], [1.7, 4.69, 40.3], [5.02, 4.69, 40.3], [3.36, 2.35, 38.64], [0.04, 2.35, 38.64], [3.36, 4.69, 38.64], [5.02, 4.69, 36.98], [1.7, 4.69, 36.98], [6.56, 2.35, 35.5], [3.41, 2.35, 35.4], [0.06, 4.67, 35.3], [1.83, 4.4, 33.76], [5.15, 4.59, 33.54], [3.43, 2.35, 31.66], [0.09, 2.35, 32.02], [3.35, 4.7, 32.01], [1.61, 4.88, 30.46], [1.25, 0.01, 53.03], [3.6, 7.04, 52.0], [0.16, 7.05, 51.68], [3.21, 9.39, 51.97], [5.26, 9.39, 50.5], [1.99, 9.38, 50.0], [6.63, 7.04, 48.6], [3.41, 7.04, 48.54], [0.06, 9.39, 48.61], [1.7, 9.39, 46.96], [5.02, 9.39, 46.96], [3.36, 7.04, 45.29], [0.04, 7.04, 45.29], [3.36, 9.39, 45.29], [5.02, 9.39, 43.63], [1.7, 9.39, 43.63], [0.04, 7.04, 41.97], [3.36, 7.04, 41.97], [0.04, 9.39, 41.97], [1.7, 9.39, 40.3], [5.02, 9.39, 40.3], [3.36, 7.04, 38.64], [0.04, 7.04, 38.64], [3.36, 9.39, 38.64], [5.02, 9.39, 36.98], [1.7, 9.39, 36.98], [0.1, 7.04, 35.19], [3.35, 7.04, 35.37], [0.06, 0.03, 35.3], [1.83, 0.3, 33.77], [5.16, 0.1, 33.54], [3.27, 7.04, 32.36], [6.59, 7.04, 31.96], [3.35, 9.38, 32.01], [1.61, 9.2, 30.46]], "largest_force_eV_per_A": 0.035}, "notes_on_the_results": {"warnings": ["Ca₃GeO's bare levels, and so the dipole, are those of its partly filled plane, and may be far from a real surface's. So may the line-up, where the crystals hardly bond.", "The slab of Ca₃PN carries a field, by which its levels are put 0.13 eV lower at the interface than in its middle. The values are less sure for that.", "Ca₃PN's bare levels, and so the dipole, are those of its partly filled plane, and may be far from a real surface's. So may the line-up, where the crystals hardly bond."]}, "run_times": ["structure search with the learned potential PET-MAD and D3 (140 atoms): 340 s on 16 vCPUs (AMD EPYC).", "r²SCAN+rVV10 potentials and edges of a bulk crystal in our DFT code, 2 runs (5 to 10 atoms): 4 to 11 s each on 16 vCPUs (AMD EPYC).", "HSE06 band edges of a bulk crystal in our DFT code, 2 runs (5 to 10 atoms): 7 to 8 s each on 16 vCPUs (AMD EPYC).", "r²SCAN+rVV10 relaxation of a slab in our DFT code, 2 runs (70 to 140 atoms): 132 to 465 s each on 16 vCPUs (AMD EPYC, Intel Xeon).", "r²SCAN+rVV10 single point of a slab in our DFT code, 2 runs (70 to 140 atoms): 114 to 355 s each on 16 vCPUs (Intel Xeon).", "r²SCAN+rVV10 relaxation of a slab in our DFT code (70 atoms): 313 s on 16 vCPUs (Intel Xeon).", "r²SCAN+rVV10 single point of a slab in our DFT code (70 atoms): 366 s on 16 vCPUs (Intel Xeon)."]}